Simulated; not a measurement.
{"material": "I4mm Pb₂ZrTiO₆(110) [perovskite (100)] on Fm-3m LiF(100)", "family": "junctions of semiconductors and insulators", "design": {"substrate": "LiF", "film": "Pb2ZrTiO6", "fit": 1}, "method": "One abrupt interface between two stoichiometric slabs in vacuum, at 0 K, with the film strained to the substrate. The bulk runs that line the slabs up are on that build too, but HSE06's edges are from an earlier one, and keep the places that they have there against the middle of r²SCAN+rVV10's gap. Indices are on the axes of each space group's standard setting. Each crystal was relaxed beforehand in r²SCAN+rVV10 in VASP. The learned potential PET-MAD ranked its faces and endings, and with D3 chose the arrangement, and but for magnetic metals and some other magnets set the film's thinning and inner displacements and each slab's far face, which DFT at first holds as they are. On earlier builds of our DFT code (PAW, 480 eV, dipole correction), r²SCAN+rVV10 first relaxed up to 6 Å on each side of the interface, and the same atoms of each slab alone, for up to three pairs of endings. The reported pair is the one that then had the highest work of separation less the cost of its two cuts, which is the potential's less what the bare slabs gain in DFT. Our DFT code's own optimiser moved every atom of the film, in the joined cell and alone, and the substrate's outer layers in the joined cell. The bare substrate stayed as it was. Band edges are those of the unstrained bulk crystals in HSE06, plus any spin–orbit shift, lined up by the atoms' potentials in each slab's middle, and followed to the interface along any field there. The spin–orbit shifts of Pb₂ZrTiO₆ are HSE06's own, on that build. They're how far the whole zone's edges move, against the mean potential, when the coupling is turned on.", "check_against_measurements": {"summary": "The valence offsets were compared with published measurements on 103 pairs, whatever face was measured, and the conduction offsets on 40, many of them derived from measured gaps. They were 0.91 and 0.93 eV off (root mean square). Half of the valence offsets were within 0.38 eV, but 19 missed by over 1 eV, and the worst by 3.9 eV. Sorted afterwards, those with a face that is said to be made neutral by a partly filled plane, or with a warning of a field, did no better than predicting no change, and those with a gap of over 6 eV were about 1.2 eV off. The work and the dipole are unchecked. About a fifth of the library was added after this comparison: most of its magnets, ordered alloys and semimetals, every crystal of over 24 atoms, and those with Pr, Nd or a noble gas.", "properties": {"valence offset": {"bar": "missed, with a mean error in a change of 0.92 eV, against a bar of 0.35 and 1.76 for predicting no change", "least_change_taken_as_resolved": "0.95 eV"}, "conduction offset": {"bar": "missed, with a mean error in a change of 0.70 eV, against a bar of 0.35 and 1.42 for predicting no change", "least_change_taken_as_resolved": "0.95 eV"}}}, "known_limit": "Our DFT code often warns that a k-mesh, which is shifted off Γ, lacks the crystal's symmetry. For 107 bulk crystals with that warning, the HSE06 gaps were within 0.1 eV of VASP's. Its effect on the slabs is untested.", "warnings": ["Pb₂ZrTiO₆ is a small ordered cell, which stands for a crystal whose mixed atoms are usually disordered. Its gap and band edges may differ from a random one's by a few tenths of an eV.", "Nothing tests how far the two crystals would react in time, or whether this interface could be grown. Other faces, endings or oxygen contents can give very different values."], "caution": "Some of these results are doubtful; see the notes after them.", "substrate": {"formula": "LiF", "space_group": "Fm-3m", "lattice_lengths_A": [3.966, 3.966, 3.966], "face": "(100)", "cells_in_the_ending": 1, "outer_planes_before_relaxing": "LiF, LiF at 2.0 Å", "on_the_relaxed_bare_face": "each element's outermost atom lies at a depth of 0.0 Å for F and 0.1 Å for Li", "hse06_gap_eV": 11.85, "r2scan_rvv10_gap_without_spin_orbit_coupling_eV": 10.43, "spin_orbit_coupling_included": false, "bare_ionisation_energy_eV": 9.28, "bare_electron_affinity_eV": -2.57}, "film": {"formula": "Pb2ZrTiO6", "space_group": "I4mm", "lattice_lengths_A": [5.683, 5.683, 8.287], "face": "(110)", "cells_in_the_ending": 1, "outer_planes_before_relaxing": "ZrTiO₄, Pb₂O₂ at 2.0 Å", "on_the_relaxed_bare_face": "each element's outermost atom lies at a depth of 0.0 Å for O, 0.3 Å for Zr, 0.4 Å for Ti and 2.1 Å for Pb", "note": "The lattice lengths are the unstrained crystal's, and the bare levels the strained film's.", "hse06_gap_eV": 3.11, "r2scan_rvv10_gap_without_spin_orbit_coupling_eV": 2.58, "spin_orbit_coupling_included": true, "bare_ionisation_energy_eV": 5.95, "bare_electron_affinity_eV": 2.84}, "fit": "1 cell of Pb₂ZrTiO₆(110) on 4 of LiF(100), with [1-1-1] along [011], in 31.5 Å² and 122 atoms; the film is strained by −1.3% and −4.3% in the plane, and started at +3.8% along its normal", "values": {"valence_offset_eV": 3.65, "conduction_offset_eV": -5.09, "work_of_separation_J_per_m2": 1.21, "shortest_distance_across_A": 2.1, "interface_dipole_eV": 0.32, "alignment": "straddling (type I), with the lower conduction edge in Pb₂ZrTiO₆ and the higher valence edge in Pb₂ZrTiO₆"}, "standard_errors": {}, "definitions": {"valence_offset_eV": "The film's valence edge less the substrate's.", "conduction_offset_eV": "The film's conduction edge less the substrate's.", "work_of_separation_J_per_m2": "The energy to part the interface into two relaxed slabs, with the film still strained.", "shortest_distance_across_A": "The shortest distance between an atom of the substrate and one of the film.", "interface_dipole_eV": "How far joining raises the film's levels against the substrate's, from where a common vacuum level puts them."}, "search": ["the learned potential PET-MAD, with D3's dispersion, relaxed 32 placings of 2 pairs of endings, and has a work of separation of 1.40 J/m² for this one", "LiF ends, before relaxing and in one cell of its face, in LiF, LiF at 2.0 Å", "Pb₂ZrTiO₆ ends, before relaxing and in one cell of its face, in ZrTiO₄, Pb₂O₂ at 2.0 Å", "Pb₂ZrTiO₆'s indices are on its ordered cell's axes, and its (110) is the (100) face of its parent perovskite"], "other_endings": ["ranked 0.80 J/m² behind, while the films were nearly rigid, was the pair with Pb₂ZrTiO₆ ending in Pb₂O₂, ZrTiO₄ at 2.1 Å", "only the first pair of endings had its film freed, so the others' values aren't given"], "bonding": "shortest distance across 2.10 Å (O–Li, the film's atom first); contacts within 1.17 times their covalent radii and 0.7 Å of both atoms' shortest: O–Li 12.7 per nm² at 2.10–2.24 Å, Zr–F 3.2 per nm² at 2.20 Å, Ti–F 3.2 per nm² at 2.21 Å", "structure": {"cell_A": [[5.609, 0.0, 0.0], [0.0, 5.609, 0.0], [0.0, 0.0, 50.4]], "symbols": "Li F Li F Li F Li F Li F Li F Li F Li F Li F Li F Li F Li F Li F Li F Li F Li F Li F Li F Li F Li F Li F Li F Li F Li F Li F Li F Li F Li F Li F Li F Li F Li F Li F Li F Li F Li F O Pb Pb O Zr Ti O O O O O Pb Pb O Zr Ti O O O O O Pb Pb O Zr Ti O O O O O Pb Pb O Zr Ti O O O O O Pb Pb O Zr Ti O O O O", "substrate_atoms": 72, "positions_from_the_learned_potential_A": [[0.0, 5.61, 6.91], [1.41, 1.4, 6.82], [1.41, 1.4, 8.84], [0.0, 5.61, 8.85], [0.0, 0.0, 10.84], [1.4, 1.4, 10.84], [1.4, 1.4, 12.82], [0.0, 0.0, 12.82], [0.0, 0.0, 14.81], [1.4, 1.4, 14.81], [1.4, 1.4, 16.79], [0.0, 0.0, 16.79], [5.61, 0.0, 18.78], [1.4, 1.4, 18.78], [1.4, 1.4, 20.73], [5.6, 0.0, 20.77], [5.57, 5.59, 22.82], [1.4, 1.39, 22.87], [0.0, 2.8, 6.91], [1.41, 4.21, 6.82], [1.41, 4.21, 8.84], [0.0, 2.8, 8.85], [-0.0, 2.8, 10.84], [1.4, 4.21, 10.84], [1.4, 4.21, 12.82], [-0.0, 2.8, 12.82], [-0.0, 2.8, 14.81], [1.4, 4.21, 14.81], [1.4, 4.21, 16.79], [-0.0, 2.8, 16.79], [5.61, 2.8, 18.78], [1.4, 4.21, 18.78], [1.39, 4.21, 20.8], [5.61, 2.81, 20.78], [5.57, 2.82, 22.83], [1.4, 4.22, 22.67], [2.81, 5.61, 6.91], [4.21, 1.4, 6.82], [4.21, 1.4, 8.84], [2.81, 5.61, 8.85], [2.8, -0.0, 10.84], [4.21, 1.4, 10.84], [4.21, 1.4, 12.82], [2.8, -0.0, 12.82], [2.8, -0.0, 14.81], [4.21, 1.4, 14.81], [4.21, 1.4, 16.79], [2.8, -0.0, 16.79], [2.8, 0.0, 18.78], [4.21, 1.4, 18.78], [4.2, 1.4, 20.8], [2.81, 5.61, 20.77], [2.84, 5.57, 22.81], [4.2, 1.4, 22.67], [2.81, 2.8, 6.91], [4.21, 4.21, 6.82], [4.21, 4.21, 8.84], [2.81, 2.8, 8.85], [2.8, 2.8, 10.84], [4.21, 4.21, 10.84], [4.21, 4.21, 12.82], [2.8, 2.8, 12.82], [2.8, 2.8, 14.81], [4.21, 4.21, 14.81], [4.21, 4.21, 16.79], [2.8, 2.8, 16.79], [2.8, 2.81, 18.78], [4.21, 4.21, 18.77], [4.2, 4.21, 20.71], [2.81, 2.81, 20.78], [2.82, 2.85, 22.83], [4.21, 4.22, 22.91], [1.21, 1.03, 43.55], [4.52, 1.21, 43.58], [1.75, 4.38, 43.55], [4.11, 4.54, 43.44], [1.47, 1.46, 41.56], [4.28, 4.22, 41.59], [3.13, 2.61, 41.62], [5.18, 0.37, 41.45], [0.23, 3.17, 41.6], [2.44, 5.24, 41.48], [4.09, 4.28, 39.52], [1.59, 4.3, 39.48], [4.38, 1.37, 39.47], [1.31, 1.34, 39.42], [4.26, 4.22, 37.46], [1.47, 1.41, 37.47], [0.05, 0.01, 37.26], [2.6, 2.88, 37.34], [2.73, 0.05, 37.29], [5.49, 2.62, 37.34], [1.27, 1.39, 35.32], [4.46, 1.44, 35.47], [1.64, 4.29, 35.45], [4.14, 4.17, 35.22], [1.46, 1.41, 33.28], [4.27, 4.22, 33.3], [2.86, 2.81, 33.09], [5.41, 0.07, 33.17], [5.54, 2.86, 33.12], [2.68, 5.43, 33.17], [4.07, 4.2, 31.15], [1.65, 4.24, 31.3], [4.44, 1.49, 31.28], [1.34, 1.36, 31.05], [4.27, 4.22, 29.11], [1.47, 1.42, 29.11], [0.23, 5.46, 28.96], [2.47, 3.03, 29.08], [2.94, 0.26, 29.0], [5.34, 2.48, 29.12], [1.32, 1.54, 27.08], [4.39, 1.41, 27.02], [1.55, 4.18, 26.94], [4.16, 4.09, 26.98], [1.47, 1.4, 25.07], [4.26, 4.18, 25.12], [2.84, 2.87, 24.92], [5.55, 5.57, 25.0], [5.55, 2.84, 24.92], [2.85, 5.54, 25.0]], "relaxed_positions_A": [[0.0, 5.61, 6.91], [1.41, 1.4, 6.82], [1.41, 1.4, 8.84], [0.0, 5.61, 8.85], [0.0, 0.0, 10.84], [1.4, 1.4, 10.84], [1.4, 1.4, 12.82], [0.0, 0.0, 12.82], [0.0, 0.0, 14.81], [1.4, 1.4, 14.81], [1.4, 1.4, 16.79], [0.0, 0.0, 16.79], [5.61, 0.01, 18.78], [1.4, 1.41, 18.78], [1.4, 1.41, 20.74], [5.61, 0.01, 20.77], [5.58, 5.61, 22.81], [1.4, 1.44, 22.86], [0.0, 2.8, 6.91], [1.41, 4.21, 6.82], [1.41, 4.21, 8.84], [0.0, 2.8, 8.85], [0.0, 2.8, 10.84], [1.4, 4.21, 10.84], [1.4, 4.21, 12.82], [0.0, 2.8, 12.82], [0.0, 2.8, 14.81], [1.4, 4.21, 14.81], [1.4, 4.21, 16.79], [0.0, 2.8, 16.79], [5.61, 2.81, 18.78], [1.4, 4.21, 18.77], [1.4, 4.22, 20.78], [5.6, 2.82, 20.77], [5.57, 2.85, 22.8], [1.4, 4.22, 22.66], [2.81, 5.61, 6.91], [4.21, 1.4, 6.82], [4.21, 1.4, 8.84], [2.81, 5.61, 8.85], [2.8, 0.0, 10.84], [4.21, 1.4, 10.84], [4.21, 1.4, 12.82], [2.8, 0.0, 12.82], [2.8, 0.0, 14.81], [4.21, 1.4, 14.81], [4.21, 1.4, 16.79], [2.8, 0.0, 16.79], [2.8, 0.01, 18.78], [4.21, 1.41, 18.77], [4.21, 1.42, 20.78], [2.81, 5.62, 20.77], [2.83, 5.59, 22.82], [4.2, 1.43, 22.67], [2.81, 2.8, 6.91], [4.21, 4.21, 6.82], [4.21, 4.21, 8.84], [2.81, 2.8, 8.85], [2.8, 2.8, 10.84], [4.21, 4.21, 10.84], [4.21, 4.21, 12.82], [2.8, 2.8, 12.82], [2.8, 2.8, 14.81], [4.21, 4.21, 14.81], [4.21, 4.21, 16.79], [2.8, 2.8, 16.79], [2.8, 2.81, 18.78], [4.21, 4.21, 18.77], [4.21, 4.22, 20.72], [2.81, 2.82, 20.77], [2.84, 2.86, 22.79], [4.21, 4.22, 22.91], [1.26, 1.03, 43.37], [4.57, 1.29, 43.37], [1.77, 4.38, 43.35], [4.15, 4.62, 43.27], [1.53, 1.48, 41.37], [4.34, 4.26, 41.43], [3.19, 2.64, 41.55], [5.25, 0.38, 41.25], [0.29, 3.21, 41.53], [2.52, 5.28, 41.28], [4.16, 4.19, 39.37], [1.63, 4.3, 39.27], [4.44, 1.42, 39.25], [1.36, 1.52, 39.26], [4.31, 4.23, 37.27], [1.5, 1.45, 37.24], [-0.11, 0.26, 37.34], [2.9, 2.68, 37.13], [2.61, -0.09, 37.34], [5.8, 2.9, 37.13], [1.37, 1.24, 35.25], [4.43, 1.4, 35.21], [1.64, 4.3, 35.19], [4.17, 4.46, 35.15], [1.5, 1.46, 33.16], [4.3, 4.26, 33.18], [3.07, 2.72, 33.28], [5.37, 0.23, 33.06], [5.78, 3.1, 33.27], [2.65, 5.39, 33.06], [4.2, 4.1, 31.18], [1.52, 4.23, 31.09], [4.36, 1.49, 31.08], [1.36, 1.63, 31.05], [4.26, 4.27, 29.11], [1.46, 1.46, 29.09], [0.26, 5.51, 29.18], [2.52, 3.06, 28.97], [2.96, 0.31, 29.16], [5.41, 2.58, 28.96], [1.37, 1.33, 27.09], [4.32, 1.51, 26.91], [1.5, 4.25, 26.88], [4.19, 4.35, 26.98], [1.44, 1.44, 25.07], [4.24, 4.29, 25.12], [2.86, 2.89, 25.03], [5.56, 5.61, 24.92], [5.56, 2.88, 25.04], [2.83, 5.57, 24.91]], "largest_force_eV_per_A": 0.024}, "notes_on_the_results": {"warnings": ["In the joined cell, through much of the slab of Pb₂ZrTiO₆, some distances between neighbours have changed by about 0.4 Å beyond any strain, so it may no longer have the structure that is named.", "The film is thin, and has vacuum above it, so one under an electrode could keep more polarisation. Where the cell is wide enough, it may have lost its field by splitting into columns that are polarised in opposite directions, in a pattern that depends on the cell and can differ between the joined cell and the film alone. The comparison with measurements had nearly rigid films, and doesn't test a freed one.", "The pairs of endings were ranked with nearly rigid films, and another could come first if its film were freed too. The standard errors don't allow for that, or for a tie.", "The comparison with measurements had no search of the whole zone, and took every spin–orbit shift from r²SCAN, so it doesn't test how the edges of Pb₂ZrTiO₆ are found here."]}, "run_times": ["structure search with the learned potential PET-MAD and D3 (122 atoms): 222 s on 16 vCPUs (Intel Xeon).", "r²SCAN+rVV10 potentials and edges of a bulk crystal in our DFT code, 2 runs (2 to 10 atoms): 4 to 7 s each on 16 vCPUs (AMD EPYC).", "HSE06 band edges of a bulk crystal in our DFT code, 2 runs (2 to 10 atoms): 4 to 39 s each on 16 vCPUs (AMD EPYC, Intel Xeon).", "r²SCAN+rVV10 relaxation of a slab in our DFT code, 5 runs (50 to 122 atoms): 95 to 586 s each on 16 vCPUs (Intel Xeon).", "r²SCAN+rVV10 single point of a slab in our DFT code, 5 runs (50 to 122 atoms): 33 to 186 s each on 16 vCPUs (Intel Xeon).", "r²SCAN+rVV10 single point of a slab in our DFT code, 2 runs (122 atoms): 73 to 138 s each on 16 vCPUs (AMD EPYC, Intel Xeon).", "r²SCAN+rVV10 single point of a slab in our DFT code, 3 runs (50 to 72 atoms): 21 to 78 s each on 8 vCPUs (AMD EPYC).", "potentials and band edges of a bulk crystal in our DFT code, in r²SCAN+rVV10, 2 runs (2 to 10 atoms): 3 to 21 s each on 16 vCPUs (AMD EPYC, Intel Xeon).", "r²SCAN+rVV10 relaxation of a slab in our DFT code, by its own optimiser, 2 runs (50 to 122 atoms): 62 to 257 s each on 32 vCPUs (AMD EPYC, Intel Xeon).", "HSE06 band edges of LiF, at listed points and over the zone, in our DFT code (2 atoms): 8 s on 16 vCPUs (AMD EPYC).", "HSE06 band edges of Pb₂ZrTiO₆, at listed points and over the zone, in our DFT code (10 atoms): 21 s on 16 vCPUs (AMD EPYC).", "HSE06 band edges of Pb₂ZrTiO₆ over the zone, without and with spin–orbit coupling, each started from r²SCAN, in our DFT code (10 atoms): 351 s on 16 vCPUs (Intel Xeon)."]}